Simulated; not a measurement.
{"material": "Fm-3m Pb(100) on I-42m Cu₂ZnGeSe₄(001)", "family": "metals on semiconductors and insulators", "design": {"substrate": "Cu2ZnGeSe4", "film": "Pb", "fit": 1}, "method": "One abrupt interface between two stoichiometric slabs in vacuum, at 0 K, with the film strained to the substrate. Each crystal was relaxed beforehand in r²SCAN+rVV10 in VASP. The learned potential PET-MAD ranked its faces and endings, and with D3 chose the arrangement, and but for a ferromagnet set the film's thinning and inner displacements and each slab's far face, which DFT holds as they are. r²SCAN+rVV10 in our DFT code (PAW, 480 eV, dipole correction) relaxed up to 6 Å on each side of the interface, and the same atoms of each slab alone, for up to three pairs of endings. The values are those of the pair with the highest work of separation less what its two cuts cost in the potential. Band edges are those of the unstrained bulk crystals in HSE06, plus any spin–orbit shift from r²SCAN in VASP, lined up by the atoms' potentials in each slab's middle, and followed to the interface along any field there.", "check_against_measurements": {"summary": "The barriers were compared with published measurements on 249 pairs, whatever face was measured and with a pair's two barriers related by its measured gap, and were 0.45 eV off for electrons and 0.53 for holes (root mean square), with the largest misses on wide gaps. Their differences between two substrates under one metal beat predicting none, though for electrons only narrowly without the gaps of over 5 eV, but those between two metals on one substrate didn't: they were 0.44 eV off against 0.38, though 70% of those measured at 0.2 eV or more had the right sign. The works were compared with those of 62 pairs, mostly from liquid drops on ceramics or glass and then raised by 28% (the median by which the solid metals' calculated surface energies exceed their liquids' measured surface tensions), and were 0.76 J/m² too high on average, most of all on nitrides, SiC and diamond, and their differences were worse than predicting none (1.04 against 0.54 J/m²). The dipole is unchecked. Where two metals' barriers were calculated to differ by 0.65 eV or more, the measured difference was typically a third of that, so a ranking of metals is the calculation's, and may not hold in real contacts. The 25 electron barriers that were calculated at 0.6 eV or less, with 1.5 eV or more for holes, were 0.5 eV too low on average. About a fifth of the library was added after this comparison: most of its magnets, ordered alloys and semimetals, every crystal of over 24 atoms, and those with Pr, Nd or a noble gas. Eleven electron barriers with those metals, seven of them Cr's, were then 0.77 eV off, or 0.43 without Cr on BN, which was 2.2 eV too low. Three more were stopped unfinished.", "properties": {"electron barrier": {"bar": "missed, with an error in a change of substrate of 0.63 eV, against a bar of 0.40 and 1.31 for predicting no change", "least_change_taken_as_resolved": "0.65 eV"}, "hole barrier": {"bar": "missed, with an error in a change of substrate of 0.80 eV, against a bar of 0.40 and 1.71 for predicting no change", "least_change_taken_as_resolved": "0.8 eV"}}, "failed": {"a barrier's change between two metals on one substrate": "an error of 0.44 eV, against a bar of 0.40 and 0.38 for predicting no change", "work of separation": "an error in a change of 1.04 J/m², against a bar of 0.45 and 0.54 for predicting no change"}}, "warnings": ["Nothing tests whether the two crystals would react, or whether this interface could be grown. Other faces, endings or oxygen contents can give very different values."], "caution": "Some of these results are doubtful; see the notes after them.", "substrate": {"formula": "Cu2ZnGeSe4", "space_group": "I-42m", "lattice_lengths_A": [5.562, 5.562, 11.136], "face": "(001)", "cells_in_the_ending": 1, "outer_planes_before_relaxing": "Cu, Se₂ at 1.3 Å, ZnGe at 2.8 Å", "hse06_gap_eV": 0.8, "spin_orbit_coupling_included": true, "bare_ionisation_energy_eV": 5.19, "bare_electron_affinity_eV": 4.39}, "film": {"formula": "Pb", "space_group": "Fm-3m", "lattice_lengths_A": [4.963, 4.963, 4.963], "face": "(100)", "cells_in_the_ending": 1, "outer_planes_before_relaxing": "Pb, Pb at 2.5 Å", "bare_work_function_eV": 3.94}, "fit": "5 cells of Pb(100) on 2 of Cu₂ZnGeSe₄(001), with [031] along [110], in 61.9 Å² and 89 atoms; the film is strained by +0.2% and +0.2% in the plane and −0.3% along its normal", "values": {"electron_barrier_eV": 0.13, "hole_barrier_eV": 0.66, "work_of_separation_J_per_m2": 0.58, "shortest_distance_across_A": 2.75, "interface_dipole_eV": -0.58}, "standard_errors": {"electron_barrier_eV": 0.2, "hole_barrier_eV": 0.2}, "definitions": {"electron_barrier_eV": "The substrate's conduction edge less the Fermi level.", "hole_barrier_eV": "The Fermi level less the substrate's valence edge.", "work_of_separation_J_per_m2": "The energy to part the interface into two relaxed slabs, with the film still strained.", "shortest_distance_across_A": "The shortest distance between an atom of the substrate and one of the film.", "interface_dipole_eV": "How far joining raises the film's levels against the substrate's, from where a common vacuum level puts them.", "standard_errors": "Rough allowances for tied endings, a field in a slab or charge in r²SCAN's bands. They aren't statistical, and leave out the method's own error."}, "search": ["the learned potential PET-MAD, with D3's dispersion, relaxed 32 placings, and has a work of separation of 0.62 J/m² for this one", "Cu₂ZnGeSe₄ ends, before relaxing and in one cell of its face, in Cu, Se₂ at 1.3 Å, ZnGe at 2.8 Å"], "other_endings": [], "bonding": "shortest distance across 2.75 Å (Pb–Cu, the film's atom first); contacts within 1.17 times their covalent radii and 0.7 Å of both atoms' shortest: Pb–Cu 6.5 per nm² at 2.75–2.79 Å", "structure": {"cell_A": [[5.562, 5.562, 0.0], [-5.562, 5.562, 0.0], [0.0, 0.0, 46.08]], "symbols": "Cu Se Se Zn Ge Se Se Cu Cu Se Se Zn Ge Se Se Cu Cu Se Se Zn Ge Se Se Cu Cu Se Se Zn Ge Se Se Cu Cu Se Se Zn Ge Se Se Cu Cu Se Se Zn Ge Se Se Cu Cu Se Se Zn Ge Se Se Cu Cu Se Se Zn Ge Se Se Cu Pb Pb Pb Pb Pb Pb Pb Pb Pb Pb Pb Pb Pb Pb Pb Pb Pb Pb Pb Pb Pb Pb Pb Pb Pb", "substrate_atoms": 64, "positions_from_the_learned_potential_A": [[2.78, 5.58, 6.73], [1.17, 4.06, 6.92], [-1.16, 7.07, 6.92], [-2.78, 8.34, 8.33], [-0.0, 11.12, 8.39], [4.18, 4.2, 9.83], [-4.19, 6.92, 9.83], [-0.0, 8.34, 11.17], [2.78, 5.56, 11.17], [-1.42, 6.98, 12.52], [1.42, 4.14, 12.52], [5.56, 5.56, 13.95], [2.78, 2.78, 13.95], [1.42, 1.42, 15.39], [4.14, 4.14, 15.39], [2.78, 5.56, 16.74], [-0.0, 8.34, 16.74], [1.36, 4.2, 18.08], [-1.36, 6.92, 18.08], [2.78, 2.78, 19.52], [5.56, 5.56, 19.52], [4.2, 4.2, 20.96], [1.36, 1.36, 20.96], [0.0, 8.34, 22.3], [2.78, 5.56, 22.32], [-1.39, 6.98, 23.66], [1.39, 4.15, 23.66], [0.02, 0.04, 25.13], [2.8, 2.81, 25.07], [-3.97, 6.9, 26.55], [4.04, 4.28, 26.56], [-0.01, 2.78, 27.41], [-2.79, 5.58, 6.73], [1.17, 9.62, 6.92], [-1.16, 1.51, 6.92], [2.78, 8.34, 8.33], [-0.0, 5.56, 8.39], [-1.38, 4.2, 9.83], [1.37, 6.92, 9.83], [-0.0, 2.78, 11.17], [-2.78, 5.56, 11.17], [4.14, 6.98, 12.52], [1.42, 9.71, 12.52], [-0.0, 5.56, 13.95], [2.78, 8.34, 13.95], [1.42, 6.98, 15.39], [-1.42, 4.14, 15.39], [-2.78, 5.56, 16.74], [-0.0, 2.78, 16.74], [1.36, 9.76, 18.08], [4.2, 6.92, 18.08], [2.78, 8.34, 19.52], [-0.0, 5.56, 19.52], [-1.36, 4.2, 20.96], [1.36, 6.92, 20.96], [0.0, 2.78, 22.3], [-2.78, 5.56, 22.33], [-1.4, 1.41, 23.66], [1.39, 9.71, 23.67], [-0.03, 5.53, 25.13], [2.76, 8.31, 25.07], [1.51, 6.85, 26.56], [-1.6, 4.23, 26.55], [0.0, 8.35, 27.45], [2.77, 5.56, 39.35], [0.55, 6.66, 37.01], [2.78, 5.56, 34.46], [0.61, 6.71, 31.99], [2.77, 5.55, 29.41], [1.66, 8.89, 39.35], [-0.56, 10.0, 37.01], [1.67, 8.89, 34.46], [-0.62, 9.96, 31.99], [1.61, 8.99, 29.6], [-0.56, 4.44, 39.35], [-2.79, 5.55, 37.01], [-0.56, 4.44, 34.46], [-2.79, 5.56, 32.0], [-0.41, 4.46, 29.62], [-1.68, 7.78, 39.35], [1.66, 3.33, 37.01], [-1.67, 7.78, 34.46], [1.69, 3.31, 31.96], [-1.61, 7.69, 29.6], [0.55, 1.11, 39.35], [-1.67, 2.22, 37.01], [0.55, 1.11, 34.46], [-1.71, 2.23, 31.97], [0.39, 1.09, 29.61]], "relaxed_positions_A": [[2.78, 5.58, 6.73], [1.17, 4.06, 6.92], [-1.16, 7.07, 6.92], [-2.78, 8.34, 8.33], [-0.0, 11.12, 8.39], [4.18, 4.2, 9.83], [-4.19, 6.92, 9.83], [0.0, 8.34, 11.17], [2.78, 5.56, 11.17], [-1.42, 6.98, 12.52], [1.42, 4.14, 12.52], [5.56, 5.56, 13.95], [2.78, 2.78, 13.95], [1.42, 1.42, 15.39], [4.14, 4.14, 15.39], [2.78, 5.56, 16.74], [0.0, 8.34, 16.74], [1.36, 4.2, 18.08], [-1.36, 6.92, 18.08], [2.78, 2.78, 19.52], [5.56, 5.56, 19.52], [4.2, 4.2, 20.96], [1.36, 1.36, 20.96], [0.0, 8.34, 22.3], [2.78, 5.56, 22.31], [-1.4, 6.98, 23.65], [1.39, 4.16, 23.64], [0.03, 0.03, 25.14], [2.79, 2.81, 25.07], [-3.99, 6.92, 26.55], [4.05, 4.26, 26.55], [-0.0, 2.78, 27.52], [-2.79, 5.58, 6.73], [1.17, 9.62, 6.92], [-1.16, 1.51, 6.92], [2.78, 8.34, 8.33], [-0.0, 5.56, 8.39], [-1.38, 4.2, 9.83], [1.37, 6.92, 9.83], [0.0, 2.78, 11.17], [-2.78, 5.56, 11.17], [4.14, 6.98, 12.52], [1.42, 9.71, 12.52], [0.0, 5.56, 13.95], [2.78, 8.34, 13.95], [1.42, 6.98, 15.39], [-1.42, 4.14, 15.39], [-2.78, 5.56, 16.74], [0.0, 2.78, 16.74], [1.36, 9.76, 18.08], [4.2, 6.92, 18.08], [2.78, 8.34, 19.52], [0.0, 5.56, 19.52], [-1.36, 4.2, 20.96], [1.36, 6.92, 20.96], [0.0, 2.78, 22.3], [-2.78, 5.56, 22.32], [-1.39, 1.4, 23.64], [1.4, 9.71, 23.65], [-0.03, 5.54, 25.14], [2.76, 8.31, 25.07], [1.51, 6.87, 26.55], [-1.58, 4.2, 26.54], [-0.0, 8.34, 27.52], [2.77, 5.56, 39.21], [0.55, 6.67, 36.87], [2.77, 5.56, 34.32], [0.59, 6.7, 32.01], [2.77, 5.56, 29.47], [1.66, 8.89, 39.21], [-0.57, 10.0, 36.87], [1.66, 8.89, 34.32], [-0.61, 9.97, 32.01], [1.61, 8.91, 29.68], [-0.57, 4.44, 39.21], [-2.79, 5.55, 36.87], [-0.56, 4.44, 34.32], [-2.79, 5.56, 31.87], [-0.39, 4.45, 29.72], [-1.68, 7.78, 39.21], [1.66, 3.33, 36.87], [-1.68, 7.78, 34.32], [1.7, 3.31, 31.96], [-1.62, 7.77, 29.68], [0.54, 1.11, 39.21], [-1.68, 2.22, 36.87], [0.55, 1.11, 34.32], [-1.72, 2.24, 31.96], [0.37, 1.1, 29.72]], "largest_force_eV_per_A": 0.062}, "notes_on_the_results": {"known_limit": "An outer plane is only partly filled on Cu₂ZnGeSe₄(001) (which keeps Cu of a plane of Cu₂). Such a face's bare levels may be far from a real surface's, and so may the line-up where the crystals hardly bond. Against measurements of liquid metals on crystals with a gap, this method's works of separation did worse than predicting no change. They are those of ideal, clean faces, and can be many times the measured ones, above all on diamond, SiC and nitrides. Our DFT code often warns that a k-mesh, which is shifted off Γ, lacks the crystal's symmetry. For 107 bulk crystals with that warning, the HSE06 gaps were within 0.1 eV of VASP's. Its effect on the slabs is untested. ", "warnings": ["The Fermi level has reached r²SCAN's own conduction band, whose carriers hold it back, so the barriers are less sure. The edges are read just behind the relaxed atoms."]}, "run_times": ["structure search with the learned potential PET-MAD and D3 (89 atoms): 119 s on 16 vCPUs (AMD EPYC).", "r²SCAN+rVV10 potentials and edges of a bulk crystal in our DFT code (8 atoms): 9 s on 16 vCPUs (Intel Xeon).", "HSE06 band edges of a bulk crystal in our DFT code (8 atoms): 12 s on 16 vCPUs (AMD EPYC).", "r²SCAN+rVV10 relaxation of a slab in our DFT code, 3 runs (25 to 89 atoms): 43 to 125 s each on 16 vCPUs (AMD EPYC, Intel Xeon).", "r²SCAN+rVV10 single point of a slab in our DFT code, 3 runs (25 to 89 atoms): 16 to 236 s each on 16 vCPUs (AMD EPYC)."]}